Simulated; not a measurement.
{"reaction": "PtCl2(CO) + NH3 → PtH(NH2)Cl2(CO)", "what": "Oxidative addition in the gas: the metal inserts into the N–H bond of NH3.", "about": "One reaction of two uncharged molecules in the gas. The first is a precursor for atomic layer or chemical vapour deposition, a fragment of one or the product of its earlier exchanges, and the other a co-reactant, etchant, by-product or radical that it may meet. Such reactions run where doses overlap, and are only analogues of those on a surface. The reaction was listed by rule, so the same pair may react faster in another way, and its molecules may never have been made. Each is taken as a monomer, though some, such as BH3 and many of Al's, dimerise. Formulas show which atoms are joined, and no multiple bonds.", "method": {"program": "PySCF 2.15.1, in Gaussian basis sets with density fitting. Elements beyond Kr have scalar-relativistic core potentials, and lighter ones no relativity.", "search": "The learned potential OrbMol-v2 searched each molecule's shapes, conformers and spins. It sought the path from random guesses with the bonds half made, and by drawing the free molecules together, and followed each saddle down on both sides. Isomers of one complex are taken to interconvert freely.", "structures": "The lowest few forms of each molecule and the lowest path's saddles were relaxed in ωB97X-D3(BJ), in def2-TZVP with def2-SVP on C and H. So were that path's intermediates, and the reactants' complex and the deepest one where the potential binds them by over 34 kJ/mol, in one whole spin. That functional also gave the harmonic vibrations (by finite differences), the dipoles, the Mayer bond orders and the Hirshfeld charges, whose free atoms are spherical, spin-restricted Hartree–Fock ones.", "energies": "Single points on those structures in def2-TZVPD, with no counterpoise correction. ωB97M-V is the main method, and each molecule has the spin that is lowest in it. Open shells are unrestricted, and so is a singlet saddle, pair's complex or molecule with a partly filled d shell, where ωB97X-D3(BJ) finds that lower. Those states were tested for stability only in that functional, from which the others start. The d⁰ molecules of Cr, Ru and Os were tested too, unless a doubt says otherwise, but are taken as open shells only where all four functionals prefer that by 8 kJ/mol or more, since exact exchange favours it. Other singlet molecules are restricted and untested. r²SCAN has no exact exchange, and usually puts barriers too low. Spin–orbit coupling is left out, but for the levels of free O, OH and halogen atoms, which are from separate first-order PBE0 runs in our DFT code.", "CCSD(T)": "On restricted Hartree–Fock orbitals with a frozen core, in def2-TZVPP, plus MP2's change on going to def2-QZVPP. It isn't extrapolated to a complete basis. Transition metals' outer s and p shells, and the d shells of Ga to Br and In to I, are correlated in these valence bases with no counterpoise correction, which overbinds their saddles and complexes (by up to 26 kJ/mol, or 39%, in a few tests in MP2).", "thermal_terms": "Ideal gases at 1 bar, of rigid rotors with unscaled harmonic vibrations, each in one conformer. The entropy of modes under about 100 cm⁻¹ is damped by Grimme's formula. All the methods share these terms.", "rates": "Transition-state theory from the free reactants over each saddle, with Eckart's tunnelling. That is in series with their meeting, as hard spheres 5 Å across, and with the products' parting, by detailed balance with such a meeting (or for a single product, with its falling apart at kT/h). They're forward rates, in the limit of high pressure, with any complex in a steady state. An error of 10 kJ/mol changes one eightfold at 300 °C. The shared entropies' error can be tenfold too, and isn't in the spread."}, "known_errors": ["Against measurements on small molecules, ωB97M-V missed three of our five marks. Its reaction enthalpies are off by 7 kJ/mol on average (8%) in 27 cases with no transition metal, which passed, and by 20 (24%) in 14 with one, which missed. Its 16 rates of abstraction are off threefold on average, which passed. Its 12 other rates are off twentyfold, and their changes between like cases by 106%, which missed. The worst are its only two of transition metals: Ti(NMe2)4 with NH3 is ten million times too slow, for no known reason, and Fe(CO)4 with H2, which changes spin, 20,000 times too fast. Its 20 activation energies are off by 7 kJ/mol (42%), which missed. In that order CCSD(T), which lacks that Ti case, is off by 6%, 16%, elevenfold, eightfold and 21%. Four more cases have no calculated rate. Nearly all the rates are of silanes and germanes, and none is of Mo, W, Ru, Rh or Ir, nor of an exchange between centres, a silylation, an addition to an oxo or a transfer of O.", "In 47 random cases with a rate, most of them small, a separate search from other random starts gave one over ten times higher in 1 (2%), by 300,000 times, and over ten times lower in 2.", "DFT refines only the potential's lowest saddle for a stage, unless that fails. "], "molecules": {"PtCl2(CO)": {"spin": "singlet", "charges_e": ["Pt +0.41"], "dipole_D": 1.05, "symmetry_number": 2}, "NH3": {"spin": "singlet", "reacting_bonds": ["N–H 1.01 Å, order 1.00"], "charges_e": ["N -0.33"], "dipole_D": 1.7, "symmetry_number": 3}, "PtH(NH2)Cl2(CO)": {"spin": "singlet", "reacting_bonds": ["Pt–N 1.90 Å, order 0.99", "Pt–H 1.52 Å, order 0.89"], "charges_e": ["Pt +0.49"], "dipole_D": 1.08, "symmetry_number": 1}}, "the_parted_bond_in_the_product": "N–H 2.82 Å, order 0.09", "reaction_enthalpy_at_298_K_kJ_mol": {"ωB97M-V": 26.7, "PW6B95-D3(BJ)": 32.3, "PBE0-D3(BJ)": 22.4, "r²SCAN-D4": 5.8, "CCSD(T)": 14.2, "range": "26.5 kJ/mol, 131% of their mean size", "signs": "agree"}, "of_which_zero_point_kJ_mol": 2.8, "reaction_entropy_at_298_K_J_mol_K": -153.3, "ωB97M-V_reaction_free_energy_at_1_bar_kJ_mol": {"100 °C": 83.9, "200 °C": 98.9, "300 °C": 113.6, "400 °C": 128.0}, "paths": [{"whole_spin": "singlet", "tries": 256, "path": "The lowest found. A lower one may exist.", "stages": [{"saddle_between": "the reactants' complex and the product, by descents in DFT", "imaginary_mode_cm-1": "786i", "enthalpy_over_the_free_reactants_at_298_K_kJ_mol": {"ωB97M-V": 45.3, "PW6B95-D3(BJ)": 50.3, "PBE0-D3(BJ)": 40.8, "r²SCAN-D4": 25.5, "CCSD(T)": 34.1, "range": "24.8 kJ/mol, 63% of their mean size", "signs": "agree"}, "of_which_zero_point_kJ_mol": -2.1, "entropy_at_298_K_J_mol_K": -156.4, "parting": ["N–H 1.86 Å, order 0.26"], "forming": ["Pt–N 1.95 Å, order 0.83", "Pt–H 1.55 Å, order 0.77"], "other_bonds_between_the_two": ["C–N 3.90 Å, order 0.15"], "charge_on_the_first_reactants_atoms_e": -0.01, "structure_Å": "Pt 0.00 0.00 0.00; C -1.89 0.13 0.46; O -2.98 0.26 0.69; Cl -0.48 -1.57 -1.60; Cl 0.54 1.51 1.64; N 1.88 -0.06 -0.53; H 0.47 1.00 -1.10; H 2.47 0.71 -0.26; H 2.09 -0.42 -1.45"}], "lowest_complexes_found": [{"what": "the reactants' complex", "enthalpy_over_the_free_reactants_at_298_K_kJ_mol": {"ωB97M-V": -205.4, "PW6B95-D3(BJ)": -193.7, "PBE0-D3(BJ)": -200.3, "r²SCAN-D4": -193.9, "range": "11.7 kJ/mol, 6% of their mean size", "signs": "agree"}, "entropy_at_298_K_J_mol_K": -146.6, "parting": ["N–H 1.02 Å, order 0.96"], "forming": ["Pt–N 2.08 Å, order 0.54", "Pt–H 2.60 Å, order 0.00"], "charge_on_the_first_reactants_atoms_e": -0.3}]}], "rates": {"°C": [100, 200, 300, 400], "log10_rate_constant_cm3_per_molecule_and_s": {"ωB97M-V": [-20.7, -19.2, -18.2, -17.4], "PW6B95-D3(BJ)": [-21.4, -19.8, -18.6, -17.8], "PBE0-D3(BJ)": [-20.1, -18.7, -17.8, -17.1], "r²SCAN-D4": [-17.9, -17.0, -16.4, -15.9], "CCSD(T)": [-19.1, -18.0, -17.1, -16.5], "range": [3.5, 2.8, 2.2, 1.9]}, "ωB97M-V_log10_chance_per_collision": [-11.5, -10.0, -9.0, -8.3], "ωB97M-V_limited_at_300_°C_by": "a saddle", "ωB97M-V_tunnelling_factor_at_the_highest_saddle": [1.5, 1.3, 1.2, 1.1]}, "doubts": ["A single product has to lose its energy in collisions, so at a reactor's low pressure the rate can be far lower, or the product may fall apart in another way.", "Some of these results are doubtful; see the notes after them."], "notes_on_the_results": {"doubts": ["At 100 °C and 1 bar a complex's free energy in ωB97M-V is 150 kJ/mol under both the free reactants' and the products'. So once collisions have cooled it the pair can be held there, and the products may come far more slowly than this rate, which counts only free reactants."]}, "run_times": ["search over shapes, conformers and spins, with the learned potential OrbMol-v2, 3 runs (4 to 9 atoms): 12 to 38 s each on 4 vCPUs (AMD EPYC, Intel Xeon).", "ωB97X-D3(BJ) relaxations and vibrations, and single points in four functionals, in PySCF (5 atoms): 673 s on 16 vCPUs (AMD EPYC).", "ωB97X-D3(BJ) relaxations and vibrations, and single points in four functionals, in PySCF (4 atoms): 16 s on 4 vCPUs (AMD EPYC).", "ωB97X-D3(BJ) relaxations and vibrations, and single points in four functionals, in PySCF (9 atoms): 1,114 s on 8 vCPUs (Intel Xeon).", "search for a reaction's path, with the learned potential OrbMol-v2, 3 runs (9 atoms): 114 to 287 s each on 16 vCPUs (AMD EPYC, Intel Xeon).", "ωB97X-D3(BJ) saddle search and vibrations, and single points in four functionals, in PySCF (9 atoms): 714 s on 8 vCPUs (AMD EPYC).", "ωB97X-D3(BJ) relaxation of a complex, its vibrations, and single points in four functionals, in PySCF (9 atoms): 305 s on 8 vCPUs (AMD EPYC).", "CCSD(T) in a triple-zeta basis, and MP2 in that and a quadruple-zeta one, in PySCF, 2 runs (9 atoms): 1,143 to 1,230 s each on 16 vCPUs (AMD EPYC).", "CCSD(T) in a triple-zeta basis, and MP2 in that and a quadruple-zeta one, in PySCF (5 atoms): 563 s on 8 vCPUs (AMD EPYC).", "CCSD(T) in a triple-zeta basis, and MP2 in that and a quadruple-zeta one, in PySCF (4 atoms): 8 s on 4 vCPUs (AMD EPYC)."]}